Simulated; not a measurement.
{"film": "amorphous In–Ga–Zn oxide (In:Ga:Zn = 3:1:2)", "defect": "one H in an oxygen vacancy", "series": "Single H atoms in oxygen vacancies in amorphous In–Ga–Zn oxide (In:Ga:Zn = 3:1:2), from site to site", "method": "Plane-wave PAW DFT in our DFT code, at the one k-point (¼, ¼, ¼) and at the film's own fixed lattice. r²SCAN found the structures, with the middle of a smooth cutoff at 330 eV in the searches and then at 540 eV. HSE06, DD-PBE0 and HISS are single points at those structures, at 510 eV. DD-PBE0 has 1/ε∞ = 0.26 of exact exchange, by the film's calculated ε∞, and HISS is a double range-separated hybrid. An even number of electrons was relaxed without spin, and then tested for a lower magnetic state in r²SCAN, but in the hybrids only at saddles with a narrow gap. \"HSE06, relaxed\" is no single point, but has each structure converged again in HSE06. At each charge DFT relaxed starting structures about the site, and for a full shell that stayed there a learned potential proposed more. The lowest form at the site was taken, which needn't be the lowest in the cell. Where hops were searched, it then settled, step by step, into any lower minimum that it reaches with its electrons kept, either over less than 0.2 eV or, if that minimum is no hop away, by a way no higher than its lowest hop. Values are for the settled form unless they say otherwise. Only forms with the H on metal were searched, and a hydroxyl beside trapped electrons may lie lower. Further electrons count as the defect's if a metal within 4.2 Å of the H has a good share of them, so their trap may be a new bond beside it. Some starts at −1 moved metals or an O by 1 to 3 Å to make room for one, and how fast such a form arises is unknown. The learned potential followed up only the first round of those starts, and only where that gave a new or lower form. A hop moves an O or H by over 1.5 Å to another site, or changes what an H is bonded to. It keeps any trapped electrons at every minimum and saddle on its way, and in r²SCAN has a barrier back of at least 0.15 eV. Its barrier is r²SCAN's highest saddle over the start, with no zero-point energy or correction for images. Where it has several, those within 0.1 eV of that one were tested too, and some lower ones, as where its prefactor is large. Its rate adds the waiting time over any of them that lengthens the wait by a quarter or more in some method. An untested one may still be the slowest. A rate is along that one way, and counts no time in any minimum but the start. A hop's end may fall further. A single hop may be undone, so these aren't the activation energies of diffusion. Climbing-image nudged elastic bands (NEBs) ran towards the likeliest neighbouring minima. A saddle was sought at each hump, and any that converged was relaxed down both sides, until saddles, or NEBs with no hump, joined the two ends, or a few rounds had run. The lowest hops found are given, with each sort of end in turn. Rates are from harmonic transition-state theory with quantum modes and no thermal expansion, times Skodje and Truhlar's tunnelling factor for a parabolic barrier. A prefactor is one saddle's rate divided by exp(−barrier/kT), so it includes the zero-point energy, which the barrier leaves out. Every method's rate has r²SCAN's prefactor, in which any other mode within 15 cm⁻¹ of zero counts as 15. The modes are the whole cell's, at the lower cutoff. Structures and charges are r²SCAN's. In, Ga and Zn count as bonded to O within 2.65, 2.35 and 2.5 Å, and to H within 2.45, 2.2 and 2.25. A bond to O is broken or made if it passes that by 0.15 Å on both sides. Coordinates are in Å from the O, the vacant site, the H or the middle of two H.", "film's_making": "The film is modelled by 7 cubic, periodic and stoichiometric cells of 168 atoms, with no surface and no hydrogen of their own. A learned potential cooled each from a melt, at 10 K/ps from 1,900 to 700 K, at no pressure. 1 more of this film's cells was dropped for beginning to crystallise. r²SCAN relaxed the cells to zero pressure, though a cube keeps a shear stress of about 1 GPa, and aged them: it put a vacancy (neutral, and +2) or a proton at each O, or a hydride beside each metal atom, relaxed, undid that and relaxed again, and kept any form that was over 0.04 eV lower with no O–O or metal–metal bond. A wider search can still find lower ones. A sputtered or ALD film isn't made so, and its structure may differ.", "known_errors": "At 34 sites r²SCAN's search was repeated with twice the effort and another seed. Of their 50 lowest barriers, 37 stayed within 0.05 eV. The rest moved by a median of 24%, and three several-fold, mostly as the defect began in another form. At the full cutoff and with opposite finite differences, 12 hops' r²SCAN prefactors moved by 0.08 of a decade (root mean square; 20%), but the harmonic approximation itself wasn't tested. Converged again in cells eight times as large, in r²SCAN at the lower cutoff, 61 barriers moved by 0.10 eV (root mean square; 12% of their mean), and most where the defect rearranges the film widely. Nine more had saddles whose filled level lay over r²SCAN's conduction edge or within 0.3 eV of it, and at least four of those ionised. Even with their electrons kept at the defect, the nine fell by 25% on average (17% in HSE06 at those structures), and two by over 75%. At the same structures, 31 r²SCAN barriers differed in VASP by 0.05 eV (root mean square; 6%). Against the RPA at the same structures, 36 barriers of defects with H were on average 12% lower in r²SCAN, and 7 to 8% in HSE06 and DD-PBE0, while HISS's scattered by 12%. For 24 of bare vacancies, the root mean square difference was 5% in HSE06 and DD-PBE0, 10% in r²SCAN and 14% in HISS.", "lab_check": "We found no measured barrier or rate that is known to be this defect's, so these values are unchecked. Models of films' anneals and transistors' drift that were built on like calculations have missed their tests against measurements.", "cell": {"atoms": "In36 Ga12 Zn24 O96", "side_Å": 12.97, "film's_density_g/cm³": 6.19}, "site": "cell 1, site 154 (InGaZn2), an O that was chosen at random, apart from its cell's others, but its defect then led to a lower form of the cell, in which it needn't be a typical one", "charges": [{"charge": "+1", "start": {"vacant_O_site_in_the_perfect_film": {"its_metals_(and_how_many_O_each_has)": "Ga at 1.89 Å (4 O), Zn at 1.98 Å (4 O), Zn at 2.03 Å (4 O), In at 2.39 Å (6 O)", "Bader_charge_e": -1.29, "electron's_potential_energy_over_the_mean_at_O_eV": -0.56}, "hydrogen_is": "H on metal", "hydrogen": [{"nearest_O_Å": 2.823, "its_metals": "Zn at 1.65 Å (3 O), Zn at 1.72 Å (3 O)", "Bader_charge_e": -0.44}]}, "search": "36 relaxations at neighbouring places, 29 NEBs and 31 saddles", "hops": [{"hop": "from H on metal to a hydroxyl", "saddles_on_the_way": 1, "H_moves_Å": [2.18], "film's_change": {"furthest_move": "Zn by 0.63 Å", "move_over_0.5_Å": "1 Zn", "bonds_broken": "1 Zn–O"}, "saddle": {"its_unstable_mode_moves_most": "H", "hydrogen": [{"nearest_O_Å": 1.409, "next_O_Å": 2.62, "between_those_O_Å": 3.19, "nearest_O's_metals": "Ga at 1.91 Å (4 O), In at 2.15 Å (6 O), In at 2.33 Å (6 O)", "its_metals": "Zn at 1.76 Å (2 O), Zn at 1.84 Å (3 O)", "Bader_charge_e": 0.0}], "atoms_within_3.5_Å_of_the_moving_H_xyz": "H 0.00 0.00 0.00; O -0.81 -0.98 -0.60; Zn 0.61 -0.31 1.62; Zn 0.34 1.81 0.06; O -0.15 1.90 -1.80; In -0.74 0.15 -2.64; In 0.58 -2.47 -1.27; Ga -2.70 -0.83 -0.32; O 1.14 -2.11 1.70; O 1.19 -0.82 -2.61; O -0.84 0.33 2.85; O -1.64 2.47 0.46; Zn -2.34 1.38 1.83; In 2.99 -0.15 -1.56; O -2.85 0.28 -1.80; O -3.01 -0.48 1.47", "imaginary_wavenumber_cm⁻¹": 1212}, "end": {"hydrogen_is": "a hydroxyl", "hydrogen": [{"nearest_O_Å": 0.986, "next_O_Å": 2.89, "between_those_O_Å": 3.31, "nearest_O's_metals": "Ga at 1.96 Å (4 O), In at 2.22 Å (6 O), In at 2.44 Å (6 O)", "Bader_charge_e": 0.51}], "trapped_electrons": {"of_the_highest_filled_level": "Zn with 2 O has 19% (and gains 0.58 e), Zn with 3 O has 18% (and gains 0.45 e)", "closest_of_those_metals": "Zn–Zn at 2.53 Å, against 2.96 in the perfect film"}}, "end_over_the_start_eV": {"r²SCAN": 0.81, "HSE06": 0.79, "DD-PBE0": 0.82, "HISS": 1.03, "HSE06, relaxed": 0.79}, "barrier_eV": {"r²SCAN": 1.4, "HSE06": 1.46, "DD-PBE0": 1.49, "HISS": 1.69, "HSE06, relaxed": 1.46}, "barrier's_range_across_methods": {"eV": 0.29, "percent_of_their_mean": 19}, "zero-point_change_eV": -0.07, "rates": {"100 °C": {"prefactor_THz": 340.0, "log10_of_the_rate_per_second": {"r²SCAN": -4.4, "HSE06": -5.2, "DD-PBE0": -5.5, "HISS": -8.3, "HSE06, relaxed": -5.1}, "range_in_decades": 3.9, "H's_rate_over_D's": 3.4}, "250 °C": {"prefactor_THz": 130.0, "log10_of_the_rate_per_second": {"r²SCAN": 0.6, "HSE06": 0.0, "DD-PBE0": -0.2, "HISS": -2.2, "HSE06, relaxed": 0.1}, "range_in_decades": 2.8, "H's_rate_over_D's": 2.1}, "400 °C": {"prefactor_THz": 88.0, "log10_of_the_rate_per_second": {"r²SCAN": 3.4, "HSE06": 3.0, "DD-PBE0": 2.8, "HISS": 1.3, "HSE06, relaxed": 3.0}, "range_in_decades": 2.1, "H's_rate_over_D's": 1.8}}}, {"hop": "from H on metal to a hydroxyl", "saddles_on_the_way": 2, "H_moves_Å": [2.91], "film's_change": {"furthest_move": "Zn by 0.88 Å", "move_over_0.5_Å": "1 Zn", "bonds_broken": "1 Zn–O", "bonds_made": "1 Zn–O"}, "saddle": {"its_unstable_mode_moves_most": "H", "hydrogen": [{"nearest_O_Å": 1.525, "its_metals": "Zn at 1.73 Å (3 O), Zn at 1.91 Å (3 O)", "Bader_charge_e": 0.01}], "atoms_within_3.5_Å_of_the_moving_H_xyz": "H 0.00 0.00 0.00; O -1.25 0.86 -0.10; Zn 1.43 0.46 -0.86; Zn 0.64 -1.68 0.62; Zn -2.08 -0.06 1.31; O 0.30 0.47 -2.42; O -0.55 -1.12 2.22; O -0.52 -2.45 -1.03; O 1.35 2.37 -0.29; In -0.69 2.91 -0.37; O 1.71 0.88 2.35; Zn -2.56 0.85 -1.72; In -0.43 -1.31 -3.08; Ga -2.38 -2.31 -0.84", "imaginary_wavenumber_cm⁻¹": 1222}, "end": {"hydrogen_is": "a hydroxyl", "hydrogen": [{"nearest_O_Å": 1.03, "next_O_Å": 1.53, "between_those_O_Å": 2.53, "nearest_O's_metals": "Zn at 1.92 Å (4 O), Zn at 2.04 Å (5 O), In at 2.21 Å (5 O)", "Bader_charge_e": 0.62}], "trapped_electrons": {"of_the_highest_filled_level": "Zn with 3 O has 22% (and gains 0.57 e), Zn with 3 O has 18% (and gains 0.38 e), In with 5 O has 5% (and gains 0.18 e)", "closest_of_those_metals": "Zn–Zn at 2.61 Å, against 2.96 in the perfect film"}}, "end_over_the_start_eV": {"r²SCAN": 0.13, "HSE06": 0.11, "DD-PBE0": 0.13, "HISS": 0.36, "HSE06, relaxed": 0.1}, "barrier_eV": {"r²SCAN": 1.7, "HSE06": 1.86, "DD-PBE0": 1.9, "HISS": 2.15, "HSE06, relaxed": 1.86}, "barrier's_range_across_methods": {"eV": 0.45, "percent_of_their_mean": 24}, "zero-point_change_eV": -0.08, "rates": {"100 °C": {"prefactor_THz": 430.0, "log10_of_the_rate_per_second": {"r²SCAN": -8.3, "HSE06": -10.5, "DD-PBE0": -11.0, "HISS": -14.4, "HSE06, relaxed": -10.5}, "range_in_decades": 6.1, "H's_rate_over_D's": 3.4}, "250 °C": {"prefactor_THz": 150.0, "log10_of_the_rate_per_second": {"r²SCAN": -2.2, "HSE06": -3.8, "DD-PBE0": -4.1, "HISS": -6.5, "HSE06, relaxed": -3.7}, "range_in_decades": 4.3, "H's_rate_over_D's": 2.1}, "400 °C": {"prefactor_THz": 110.0, "log10_of_the_rate_per_second": {"r²SCAN": 1.3, "HSE06": 0.1, "DD-PBE0": -0.2, "HISS": -2.1, "HSE06, relaxed": 0.1}, "range_in_decades": 3.4, "H's_rate_over_D's": 1.7}}}, {"hop": "H moves among the metals", "saddles_on_the_way": 3, "H_moves_Å": [4.37], "film's_change": {"furthest_move": "O by 1.29 Å", "move_over_0.5_Å": "3 O, 2 In and 1 Zn", "bonds_broken": "4 In–O and 1 Zn–O", "bonds_made": "6 In–O, 1 Ga–O and 1 Zn–O"}, "saddle": {"its_unstable_mode_moves_most": "H", "hydrogen": [{"nearest_O_Å": 2.421, "its_metals": "In at 1.82 Å (5 O), Zn at 2.22 Å (4 O)", "Bader_charge_e": -0.43}], "atoms_within_3.5_Å_of_the_moving_H_xyz": "H 0.00 0.00 0.00; In 1.11 -0.13 1.44; Zn -0.95 -1.98 0.33; O -1.14 -1.45 -1.57; O 1.33 1.17 -1.74; In -0.69 0.45 -2.44; O -0.21 -1.67 2.11; O -0.28 1.10 2.51; Zn 2.67 -0.32 -1.43; O 2.98 -0.55 0.47; Ga 0.64 2.85 -1.31; Ga -0.84 2.66 1.77; O -2.81 -1.59 0.79; O -0.03 3.38 0.29; O 1.72 -1.69 -2.47; O 2.41 1.88 1.65", "imaginary_wavenumber_cm⁻¹": 70}, "end": {"hydrogen_is": "H on metal", "hydrogen": [{"nearest_O_Å": 2.604, "its_metals": "Zn at 1.63 Å (4 O), In at 1.84 Å (5 O)", "Bader_charge_e": -0.4}]}, "end_over_the_start_eV": {"r²SCAN": 1.69, "HSE06": 1.75, "DD-PBE0": 1.76, "HISS": 1.97}, "barrier_eV": {"r²SCAN": 2.11, "HSE06": 2.17, "DD-PBE0": 2.18, "HISS": 2.39, "HSE06, relaxed": 2.17}, "barrier's_range_across_methods": {"eV": 0.29, "percent_of_their_mean": 13}, "zero-point_change_eV": -0.07, "rates": {"100 °C": {"prefactor_THz": 97.0, "log10_of_the_rate_per_second": {"r²SCAN": -14.5, "HSE06": -15.3, "DD-PBE0": -15.4, "HISS": -18.4, "HSE06, relaxed": -15.3}, "range_in_decades": 3.9, "H's_rate_over_D's": 1.2}, "250 °C": {"prefactor_THz": 69.0, "log10_of_the_rate_per_second": {"r²SCAN": -6.4, "HSE06": -7.0, "DD-PBE0": -7.2, "HISS": -9.2, "HSE06, relaxed": -7.0}, "range_in_decades": 2.8, "H's_rate_over_D's": 1.1}, "400 °C": {"prefactor_THz": 59.0, "log10_of_the_rate_per_second": {"r²SCAN": -2.0, "HSE06": -2.4, "DD-PBE0": -2.5, "HISS": -4.2, "HSE06, relaxed": -2.5}, "range_in_decades": 2.2, "H's_rate_over_D's": 1.1}}, "notes": ["At the end, relaxing in HSE06 led to another structure, with a move of 0.5 Å, so that has no value."]}]}], "note_on_the_runs": "A run of rough relaxations has up to four, with the time of all and the steps of the longest.", "run_times": ["rough r²SCAN relaxations of a search, in our DFT code, 35 runs (168 atoms): 271 to 750 s each on 8 vCPUs (AMD EPYC).", "rough r²SCAN bands, with their saddles and descents, in our DFT code, 74 runs (168 atoms): 109 to 2,576 s each on 8 vCPUs (AMD EPYC, Intel Xeon).", "r²SCAN saddle search and single point, in our DFT code, 3 runs (168 atoms): 255 to 366 s each on 8 vCPUs (AMD EPYC).", "single points in HSE06, DD-PBE0, HISS, with the search for lower states, in our DFT code, 6 runs (168 atoms): 38 to 63 s each on one H200.", "HSE06 saddle search and single point, in our DFT code, 3 runs (168 atoms): 27 to 32 s each on one H200.", "r²SCAN relaxation and single point, in our DFT code, 3 runs (168 atoms): 253 to 300 s each on 8 vCPUs (AMD EPYC).", "HSE06 relaxation and single point, in our DFT code, 3 runs (168 atoms): 21 to 27 s each on one H200.", "the whole cell's rough r²SCAN force constants, by finite differences, in our DFT code, 4 runs (168 atoms): 171 to 223 s each on one H200.", "the whole cell's rough r²SCAN force constants, by finite differences, in our DFT code (168 atoms): 191 s on one H100.", "single points in r²SCAN, HSE06, DD-PBE0, HISS, with the search for lower states, in our DFT code, 2 runs (168 atoms): 46 to 56 s each on one H100."]}